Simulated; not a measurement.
{"formula": "CrMn4Rh10Ga5", "space_group": "R-3m", "property": "orbital make-up of the electronic states", "method": {"name": "r²SCAN, with Löwdin's projections of the states", "program": "our DFT code", "known_error": "In our tests on 61 crystals, our DFT code and VASP agreed within 0.05 eV on a centre and 1 point on a share nine times in ten, but another choice of orbitals often changes a share by 10 to 60% of itself, and typically moves a centre by 0.1 eV, or by 0.3 for an early metal's d and 0.7 for a metal's p."}, "notes": ["Our DFT code projects the states on free atoms' orbitals, made orthogonal by Löwdin's method, and our own script averages over energy, so counts and shares are approximate.", "A shell's centre is the mean energy of the middle 80% of its filled states, over all its element's atoms, and its marks are the means around their 10% and 90% points. Its count includes its share of the bonds, so a formally empty shell has one too.", "Energies are from the Fermi level, and states are counted down to −12 eV, or −17 for Cr 3d, Ga 4s and Ga 4p. A shell may have gaps between its marks, so its centre is a mean and needn't be a level. Weight in a distant band can pull a mark far out, and the centre too.", "Densities of states are of both spins, and are converged to about 5%, except beside narrow peaks and in dips. Those at the Fermi level are averaged over about 0.1 eV, so beside a steep edge they take in its tail.", "The rest of the states lies in shells that aren't named, such as most elements' outer s, or in no orbital, as between the atoms. Most metals' empty p shells aren't projected on, so their neighbours' counts and shares take in part of that weight.", "The remaining notes are on the crystal's structure and ground state.", "r²SCAN can give a metal moments that are too large, or that the real one lacks, and can choose the wrong order."], "caution": "The crystal's structure or ground state is in some doubt; see the notes after the results.", "values": {"filled_shells": {"Cr 3d": {"electrons_per_atom": 4.8, "centre_eV": -2.39, "lower_mark_eV": -4.9, "upper_mark_eV": -0.8}, "Mn 3d": {"electrons_per_atom": 5.5, "centre_eV": -2.84, "lower_mark_eV": -4.7, "upper_mark_eV": -1.0}, "Rh 4d": {"electrons_per_atom": 8.4, "centre_eV": -2.85, "lower_mark_eV": -4.9, "upper_mark_eV": -1.1}, "Ga 4s": {"electrons_per_atom": 1.2, "centre_eV": -7.39, "lower_mark_eV": -8.9, "upper_mark_eV": -2.2}, "Ga 4p": {"electrons_per_atom": 2.3, "centre_eV": -3.97, "lower_mark_eV": -6.0, "upper_mark_eV": -1.3}}, "states_at_the_fermi_level_per_eV_per_atom": 0.28, "mean_states_per_eV_per_atom_in_ranges_from_the_fermi_level": {"−1.5 to 0 eV": 0.72, "−0.3 to 0 eV": 0.24, "0 to 0.3 eV": 0.39, "0 to 1.5 eV": 0.46}, "shares_at_the_fermi_level_percent": {"Rh 4d": 55, "Cr 3d": 16, "Mn 3d": 12, "Ga 4p": 9, "Ga 4s": 2, "the rest": 5}, "states_at_the_fermi_level_per_eV_per_atom_of_its_element": {"Cr 3d": 0.92, "Mn 3d": 0.17, "Rh 4d": 0.31, "Ga 4s": 0.017, "Ga 4p": 0.1}}, "structure": {"cell": {"a": 4.258, "c": 52.195}, "sites": [["Cr", "3a", 0, 0, 0], ["Mn", "6c", 0, 0, 0.2003], ["Mn", "6c", 0, 0, 0.4], ["Rh", "6c", 0, 0, 0.0491], ["Rh", "6c", 0, 0, 0.1504], ["Rh", "6c", 0, 0, 0.2502], ["Rh", "6c", 0, 0, 0.3493], ["Rh", "6c", 0, 0, 0.45], ["Ga", "3b", 0, 0, 0.5], ["Ga", "6c", 0, 0, 0.1], ["Ga", "6c", 0, 0, 0.2997]], "relaxed_in": "r²SCAN", "starting_structure": "a guess, made by putting other elements into another crystal's structure, and relaxing or resizing it with learned potentials"}, "ground_state": {"method": "r²SCAN", "program": "our DFT code", "energy_above_hull_meV_per_atom": 0, "magnetic_order": "antiferromagnetic", "kind_of_order_is_decided_in_this_method": false}, "notes_on_the_results": {"notes": ["Within 1.5 eV of the Fermi level the density of states, per eV and atom and averaged over about 0.1 eV, is highest (1.43) at the lower end of that range. Within 1.5 eV of the Fermi level it is lowest (0.24) at −0.15 eV.", "The remaining notes are on the crystal's structure and ground state.", "The magnetic order is undecided, since the lowest states are too close to rank with confidence."]}, "run_times": {"this_property": ["Our DFT code, r²SCAN single point with density of states (40 atoms, 10×10×10 k-mesh, 18×18×18 k-mesh for the density of states, spin-polarised): 37 min on 32 vCPUs (Intel Xeon)."]}}